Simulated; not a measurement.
{"material": "P6₃/mcm Ta₅N₆(10-10) on I-42d CuBS₂(101)", "family": "metals on semiconductors and insulators", "design": {"substrate": "CuBS2", "film": "Ta5N6", "fit": 1}, "method": "One abrupt interface between two stoichiometric slabs in vacuum, at 0 K, with the film strained to the substrate. Indices are on the axes of each space group's standard setting. Each crystal was relaxed beforehand in r²SCAN+rVV10 in VASP. The learned potential PET-MAD ranked its faces and endings, and with D3 chose the arrangement, and but for magnetic metals and some other magnets set the film's thinning and inner displacements and each slab's far face, which DFT holds as they are. r²SCAN+rVV10 in our DFT code (PAW, 480 eV, dipole correction) relaxed up to 6 Å on each side of the interface, and the same atoms of each slab alone, for up to three pairs of endings. The values are those of the pair with the highest work of separation less the cost of its two cuts, which is the potential's less what the bare slabs gain in DFT. Band edges are those of the unstrained bulk crystals in HSE06, plus any spin–orbit shift from r²SCAN in VASP, lined up by the atoms' potentials in each slab's middle, and followed to the interface along any field there.", "check_against_measurements": {"summary": "The barriers were compared with published measurements on 249 pairs, whatever face was measured and with a pair's two barriers related by its measured gap, and were 0.45 eV off for electrons and 0.53 for holes (root mean square), with the largest misses on wide gaps. Their differences between two substrates under one metal beat predicting none, though for electrons only narrowly without the gaps of over 5 eV, but those between two metals on one substrate didn't: they were 0.44 eV off against 0.38, though 70% of those measured at 0.2 eV or more had the right sign. The works were compared with those of 62 pairs, mostly from liquid drops on ceramics or glass and then raised by 28% (the median by which the solid metals' calculated surface energies exceed their liquids' measured surface tensions), and were 0.76 J/m² too high on average, most of all on nitrides, SiC and diamond, and their differences were worse than predicting none (1.04 against 0.54 J/m²). The dipole is unchecked. Where two metals' barriers were calculated to differ by 0.65 eV or more, the measured difference was typically a third of that, so a ranking of metals is the calculation's, and may not hold in real contacts. The 25 electron barriers that were calculated at 0.6 eV or less, with 1.5 eV or more for holes, were 0.5 eV too low on average. About a fifth of the library was added after this comparison: most of its magnets, ordered alloys and semimetals, every crystal of over 24 atoms, and those with Pr, Nd or a noble gas. Eleven electron barriers with those metals, seven of them Cr's, were then 0.77 eV off, or 0.43 without Cr on BN, which was 2.2 eV too low. Three more were stopped unfinished.", "properties": {"electron barrier": {"bar": "missed, with an error in a change of substrate of 0.63 eV, against a bar of 0.40 and 1.31 for predicting no change", "least_change_taken_as_resolved": "0.65 eV"}, "hole barrier": {"bar": "missed, with an error in a change of substrate of 0.80 eV, against a bar of 0.40 and 1.71 for predicting no change", "least_change_taken_as_resolved": "0.8 eV"}}, "failed": {"a barrier's change between two metals on one substrate": "an error of 0.44 eV, against a bar of 0.40 and 0.38 for predicting no change", "work of separation": "an error in a change of 1.04 J/m², against a bar of 0.45 and 0.54 for predicting no change"}}, "known_limit": "Against measurements of liquid metals on crystals with a gap, this method's works of separation did worse than predicting no change. They are those of ideal, clean faces, and can be many times the measured ones, above all on diamond, SiC and nitrides. Our DFT code often warns that a k-mesh, which is shifted off Γ, lacks the crystal's symmetry. For 107 bulk crystals with that warning, the HSE06 gaps were within 0.1 eV of VASP's. Its effect on the slabs is untested.", "warnings": ["Nothing tests how far the two crystals would react in time, or whether this interface could be grown. Other faces, endings or oxygen contents can give very different values."], "caution": "Some of these results are doubtful; see the notes after them.", "substrate": {"formula": "CuBS2", "space_group": "I-42d", "lattice_lengths_A": [4.974, 4.974, 9.012], "face": "(101)", "cells_in_the_ending": 1, "outer_planes_before_relaxing": "Cu, S at 0.5 Å, Cu at 1.1 Å, S at 1.9 Å", "on_the_relaxed_bare_face": "each element's outermost atom lies at a depth of 0.0 Å for S, 0.1 Å for Cu and 1.8 Å for B", "hse06_gap_eV": 2.74, "r2scan_rvv10_gap_without_spin_orbit_coupling_eV": 1.91, "spin_orbit_coupling_included": true, "bare_ionisation_energy_eV": 5.6, "bare_electron_affinity_eV": 2.87}, "film": {"formula": "Ta5N6", "space_group": "P6_3/mcm", "lattice_lengths_A": [5.175, 5.175, 10.404], "face": "(10-10)", "cells_in_the_ending": 1, "outer_planes_before_relaxing": "Ta₄N₄, Ta₄N₄ at 1.5 Å", "on_the_relaxed_bare_face": "each element's outermost atom lies at a depth of 0.0 Å for N and 0.1 Å for Ta", "note": "The lattice lengths are the unstrained crystal's, and the bare levels the strained film's.", "bare_work_function_eV": 4.0}, "fit": "1 cell of Ta₅N₆(10-10) on 2 of CuBS₂(101), with [1-210] along [010], in 51.2 Å² and 146 atoms; the film is strained by −1.1% and −3.9% in the plane and +1.9% along its normal", "values": {"electron_barrier_eV": 1.42, "hole_barrier_eV": 1.32, "work_of_separation_J_per_m2": 2.79, "shortest_distance_across_A": 1.99, "interface_dipole_eV": -0.29}, "standard_errors": {}, "definitions": {"electron_barrier_eV": "The substrate's conduction edge less the Fermi level.", "hole_barrier_eV": "The Fermi level less the substrate's valence edge.", "work_of_separation_J_per_m2": "The energy to part the interface into two relaxed slabs, with the film still strained.", "shortest_distance_across_A": "The shortest distance between an atom of the substrate and one of the film.", "interface_dipole_eV": "How far joining raises the film's levels against the substrate's, from where a common vacuum level puts them."}, "search": ["the learned potential PET-MAD, with D3's dispersion, relaxed 96 placings of 6 pairs of endings, and has a work of separation of 2.86 J/m² for this one", "CuBS₂ ends, before relaxing and in one cell of its face, in Cu, S at 0.5 Å, Cu at 1.1 Å, S at 1.9 Å", "Ta₅N₆ ends, before relaxing and in one cell of its face, in Ta₄N₄, Ta₄N₄ at 1.5 Å"], "other_endings": ["in the same DFT with CuBS₂ ending in S, B at 0.3 Å, S at 0.9 Å, B at 1.4 Å, which ranks 0.47 J/m² behind: electron barrier 1.75 eV, hole barrier 0.99 eV, dipole −1.39 eV and work of separation 2.32 J/m², with a bare ionisation energy of 6.38 eV for CuBS₂ and Ta–B nearest across (its joined cell's furthest atom, of S, moved 0.68 Å; less sure, for the start of a reaction or of mixing)", "in the same DFT with Ta₅N₆ ending in Ta₂N₄, Ta₄N₄ at 1.5 Å, Ta₄N₄ at 3.0 Å, which ranks 0.78 J/m² behind: electron barrier 1.21 eV, hole barrier 1.53 eV, dipole −0.07 eV and work of separation 2.01 J/m², with a bare work function of 4.00 eV for Ta₅N₆ and N–Cu nearest across (its joined cell's furthest atom, of Cu, moved 1.24 Å; less sure, for a rearranged joined cell)"], "bonding": "shortest distance across 1.99 Å (N–Cu, the film's atom first); contacts within 1.17 times their covalent radii and 0.7 Å of both atoms' shortest: N–Cu 5.9 per nm² at 1.99–2.27 Å, Ta–S 7.8 per nm² at 2.46–2.61 Å, Ta–Cu 11.7 per nm² at 2.64–2.84 Å", "structure": {"cell_A": [[4.974, 0.0, 0.0], [0.0, 10.294, 0.0], [0.0, 0.0, 48.0]], "symbols": "S B S B S Cu S Cu S B S B S Cu S Cu S B S B S Cu S Cu S B S B S Cu S Cu S B S B S Cu S Cu S B S B S Cu S Cu S B S B S Cu S Cu S B S B S Cu S Cu S B S B S Cu S Cu S B S B S Cu S Cu Ta Ta N N N N Ta Ta Ta Ta N N N N N N N N Ta Ta Ta Ta Ta Ta N N N N Ta Ta Ta Ta N N N N N N N N Ta Ta Ta Ta Ta Ta N N N N Ta Ta Ta Ta N N N N N N N N Ta Ta Ta Ta", "substrate_atoms": 80, "positions_from_the_learned_potential_A": [[1.21, 3.15, 6.77], [0.27, 4.5, 7.59], [3.47, 1.06, 7.4], [2.46, 2.56, 8.08], [3.65, 4.15, 8.42], [4.91, 0.73, 9.15], [1.52, 2.24, 9.74], [0.01, 3.86, 10.23], [3.73, 0.42, 11.04], [2.48, 1.87, 11.36], [3.47, 3.47, 11.9], [2.49, 5.06, 12.44], [1.24, 1.37, 12.76], [0.0, 3.08, 13.53], [1.51, 4.67, 14.08], [2.49, 1.11, 14.62], [3.73, 2.82, 15.4], [2.49, 4.28, 15.71], [0.98, 0.72, 16.25], [0.0, 2.31, 16.8], [1.24, 3.77, 17.11], [2.49, 0.34, 17.89], [3.99, 1.93, 18.43], [2.49, 3.51, 18.98], [1.24, 0.08, 19.75], [0.0, 1.54, 20.06], [0.98, 3.13, 20.61], [0.0, 4.72, 21.15], [3.73, 1.03, 21.47], [2.49, 2.74, 22.24], [4.0, 4.35, 22.79], [4.95, 0.74, 23.32], [1.22, 2.46, 24.06], [0.01, 3.93, 24.4], [3.48, 0.37, 24.98], [2.46, 1.97, 25.44], [3.68, 3.42, 25.72], [4.67, 10.19, 26.91], [1.62, 1.6, 27.14], [3.81, 3.41, 27.92], [3.7, 8.29, 6.77], [2.76, 9.65, 7.59], [0.98, 6.21, 7.4], [4.95, 7.71, 8.08], [1.17, 9.3, 8.42], [2.42, 5.88, 9.15], [4.0, 7.39, 9.74], [2.49, 9.0, 10.23], [1.24, 5.57, 11.04], [4.97, 7.02, 11.36], [0.98, 8.61, 11.9], [0.0, 10.2, 12.44], [3.73, 6.52, 12.76], [2.49, 8.23, 13.53], [3.99, 9.82, 14.08], [0.0, 6.26, 14.62], [1.24, 7.97, 15.4], [0.0, 9.43, 15.71], [3.47, 5.87, 16.25], [2.49, 7.46, 16.8], [3.73, 8.92, 17.11], [0.0, 5.49, 17.89], [1.51, 7.07, 18.43], [0.0, 8.66, 18.98], [3.73, 5.23, 19.75], [2.49, 6.69, 20.06], [3.47, 8.28, 20.61], [2.49, 9.86, 21.15], [1.24, 6.18, 21.47], [0.0, 7.89, 22.24], [1.51, 9.48, 22.79], [2.43, 5.89, 23.37], [3.71, 7.61, 24.09], [2.49, 9.1, 24.41], [0.96, 5.5, 25.09], [4.94, 7.15, 25.5], [1.2, 8.64, 25.81], [2.02, 4.75, 26.93], [4.03, 6.99, 27.2], [2.65, 8.74, 27.58], [1.3, 3.26, 41.17], [4.85, 8.41, 41.18], [1.33, 7.11, 41.23], [4.82, 4.56, 41.22], [4.82, 1.96, 41.22], [1.33, 9.71, 41.22], [3.9, 3.26, 39.79], [2.25, 8.41, 39.79], [0.59, 0.68, 39.97], [0.59, 5.84, 39.97], [3.91, 7.08, 39.8], [2.25, 1.94, 39.79], [3.9, 9.72, 39.79], [2.24, 4.58, 39.79], [4.72, 4.59, 38.27], [1.43, 9.73, 38.27], [4.72, 1.93, 38.27], [1.43, 7.08, 38.27], [3.08, 0.69, 38.24], [3.08, 5.84, 38.24], [4.76, 8.4, 38.18], [1.39, 3.26, 38.18], [3.94, 3.26, 36.72], [2.21, 8.41, 36.73], [3.89, 7.07, 36.72], [2.26, 4.6, 36.73], [2.26, 1.92, 36.73], [3.89, 9.75, 36.73], [1.42, 3.26, 35.25], [4.73, 8.41, 35.25], [3.08, 0.69, 35.22], [3.07, 5.83, 35.22], [1.41, 7.08, 35.19], [4.75, 1.93, 35.19], [1.41, 9.73, 35.19], [4.74, 4.59, 35.19], [2.25, 4.59, 33.71], [3.9, 9.73, 33.7], [2.25, 1.93, 33.71], [3.9, 7.09, 33.7], [0.59, 0.68, 33.68], [0.58, 5.84, 33.68], [2.25, 8.41, 33.64], [3.9, 3.26, 33.66], [1.47, 3.26, 32.18], [4.69, 8.41, 32.16], [1.41, 7.09, 32.2], [4.75, 4.58, 32.2], [4.75, 1.93, 32.19], [1.4, 9.74, 32.17], [3.87, 3.25, 30.71], [2.28, 8.4, 30.68], [0.58, 0.69, 30.67], [0.6, 5.86, 30.69], [3.91, 7.09, 30.57], [2.23, 1.94, 30.58], [3.91, 9.73, 30.58], [2.24, 4.57, 30.63], [4.75, 4.61, 29.24], [1.44, 9.72, 29.19], [4.68, 1.93, 29.18], [1.44, 7.05, 29.17], [3.05, 0.69, 29.07], [3.04, 5.79, 29.15], [4.87, 8.42, 29.1], [1.31, 3.25, 29.11]], "relaxed_positions_A": [[1.21, 3.15, 6.77], [0.27, 4.5, 7.59], [3.47, 1.06, 7.4], [2.46, 2.56, 8.08], [3.65, 4.15, 8.42], [4.91, 0.73, 9.15], [1.52, 2.24, 9.74], [0.01, 3.86, 10.23], [3.73, 0.42, 11.04], [2.48, 1.87, 11.36], [3.47, 3.47, 11.9], [2.49, 5.06, 12.44], [1.24, 1.37, 12.76], [0.0, 3.08, 13.53], [1.51, 4.67, 14.08], [2.49, 1.11, 14.62], [3.73, 2.82, 15.4], [2.49, 4.28, 15.71], [0.98, 0.72, 16.25], [0.0, 2.31, 16.8], [1.24, 3.77, 17.11], [2.49, 0.34, 17.89], [3.99, 1.93, 18.43], [2.49, 3.51, 18.98], [1.24, 0.08, 19.75], [0.0, 1.54, 20.06], [0.98, 3.13, 20.61], [0.0, 4.72, 21.15], [3.73, 1.03, 21.47], [2.49, 2.74, 22.24], [3.99, 4.34, 22.79], [4.94, 0.74, 23.33], [1.22, 2.45, 24.05], [-0.0, 3.91, 24.41], [3.48, 0.36, 24.98], [2.45, 1.95, 25.44], [3.69, 3.39, 25.75], [4.68, 10.18, 26.94], [1.59, 1.59, 27.14], [3.86, 3.44, 27.96], [3.7, 8.29, 6.77], [2.76, 9.65, 7.59], [0.98, 6.21, 7.4], [4.95, 7.71, 8.08], [1.17, 9.3, 8.42], [2.42, 5.88, 9.15], [4.0, 7.39, 9.74], [2.49, 9.0, 10.23], [1.24, 5.57, 11.04], [4.97, 7.02, 11.36], [0.98, 8.61, 11.9], [0.0, 10.2, 12.44], [3.73, 6.52, 12.76], [2.49, 8.23, 13.53], [3.99, 9.82, 14.08], [0.0, 6.26, 14.62], [1.24, 7.97, 15.4], [0.0, 9.43, 15.71], [3.47, 5.87, 16.25], [2.49, 7.46, 16.8], [3.73, 8.92, 17.11], [0.0, 5.49, 17.89], [1.51, 7.07, 18.43], [0.0, 8.66, 18.98], [3.73, 5.23, 19.75], [2.49, 6.69, 20.06], [3.47, 8.28, 20.61], [2.49, 9.86, 21.15], [1.24, 6.18, 21.47], [0.0, 7.89, 22.24], [1.51, 9.47, 22.78], [2.42, 5.88, 23.38], [3.71, 7.6, 24.08], [2.48, 9.09, 24.41], [0.97, 5.49, 25.09], [4.94, 7.14, 25.49], [1.21, 8.64, 25.81], [1.99, 4.73, 26.97], [4.04, 6.99, 27.21], [2.72, 8.84, 27.57], [1.31, 3.26, 41.23], [4.86, 8.41, 41.24], [1.34, 7.11, 41.29], [4.83, 4.56, 41.28], [4.84, 1.97, 41.28], [1.34, 9.71, 41.29], [3.91, 3.27, 39.85], [2.27, 8.41, 39.85], [0.6, 0.69, 40.03], [0.6, 5.84, 40.03], [3.92, 7.09, 39.86], [2.26, 1.94, 39.86], [3.92, 9.73, 39.86], [2.26, 4.58, 39.85], [4.73, 4.59, 38.33], [1.45, 9.74, 38.33], [4.73, 1.94, 38.33], [1.44, 7.08, 38.33], [3.09, 0.69, 38.31], [3.09, 5.84, 38.31], [4.78, 8.41, 38.25], [1.4, 3.26, 38.24], [3.96, 3.27, 36.79], [2.22, 8.41, 36.79], [3.9, 7.07, 36.79], [2.27, 4.61, 36.79], [2.28, 1.93, 36.79], [3.9, 9.75, 36.79], [1.43, 3.27, 35.31], [4.75, 8.41, 35.31], [3.09, 0.69, 35.28], [3.09, 5.84, 35.28], [1.42, 7.09, 35.25], [4.76, 1.94, 35.25], [1.42, 9.74, 35.25], [4.76, 4.6, 35.25], [2.26, 4.6, 33.78], [3.91, 9.75, 33.77], [2.26, 1.93, 33.78], [3.91, 7.08, 33.78], [0.6, 0.7, 33.67], [0.6, 5.84, 33.69], [2.26, 8.42, 33.72], [3.92, 3.26, 33.72], [1.48, 3.26, 32.24], [4.69, 8.42, 32.23], [1.42, 7.08, 32.24], [4.76, 4.6, 32.25], [4.76, 1.93, 32.23], [1.41, 9.75, 32.23], [3.89, 3.25, 30.77], [2.29, 8.4, 30.76], [0.59, 0.69, 30.69], [0.59, 5.87, 30.72], [3.91, 7.09, 30.69], [2.26, 1.93, 30.69], [3.91, 9.74, 30.63], [2.25, 4.58, 30.65], [4.77, 4.62, 29.29], [1.45, 9.71, 29.24], [4.71, 1.94, 29.21], [1.45, 7.06, 29.25], [3.06, 0.74, 29.05], [3.05, 5.82, 29.14], [4.84, 8.41, 29.16], [1.37, 3.23, 29.17]], "largest_force_eV_per_A": 0.038}, "notes_on_the_results": {"warnings": ["The crystals have begun to react or mix, and the values include that. These atoms have lost at least half of their shortest bonds to their own crystal, and are bonded to the other: 1 Cu of CuBS₂ (from S to N)."]}, "run_times": ["structure search with the learned potential PET-MAD and D3 (146 atoms): 436 s on 16 vCPUs (AMD EPYC).", "r²SCAN+rVV10 potentials and edges of a bulk crystal in our DFT code (8 atoms): 5 s on 16 vCPUs (AMD EPYC).", "HSE06 band edges of a bulk crystal in our DFT code (8 atoms): 9 s on 16 vCPUs (AMD EPYC).", "r²SCAN+rVV10 relaxation of a slab in our DFT code, 7 runs (66 to 146 atoms): 103 to 2,507 s each on 16 vCPUs (Intel Xeon).", "r²SCAN+rVV10 single point of a slab in our DFT code, 7 runs (66 to 146 atoms): 74 to 1,018 s each on 16 vCPUs (Intel Xeon)."]}